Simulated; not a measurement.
{"material": "Pm-3m Sc₃InN(100) on P4/nmm LaOCl(001)", "family": "metals on semiconductors and insulators", "design": {"substrate": "LaOCl", "film": "Sc3InN", "fit": 1}, "method": "One abrupt interface between two stoichiometric slabs in vacuum, at 0 K, with the film strained to the substrate. Indices are on the axes of each space group's standard setting. Each crystal was relaxed beforehand in r²SCAN+rVV10 in VASP. The learned potential PET-MAD ranked its faces and endings, and with D3 chose the arrangement, and but for magnetic metals and some other magnets set the film's thinning and inner displacements and each slab's far face, which DFT holds as they are. r²SCAN+rVV10 in our DFT code (PAW, 480 eV, dipole correction) relaxed up to 6 Å on each side of the interface, and the same atoms of each slab alone, for up to three pairs of endings. The values are those of the pair with the highest work of separation less the cost of its two cuts, which is the potential's less what the bare slabs gain in DFT. Band edges are those of the unstrained bulk crystals in HSE06, plus any spin–orbit shift from r²SCAN in VASP, lined up by the atoms' potentials in each slab's middle, and followed to the interface along any field there.", "check_against_measurements": {"summary": "The barriers were compared with published measurements on 249 pairs, whatever face was measured and with a pair's two barriers related by its measured gap, and were 0.45 eV off for electrons and 0.53 for holes (root mean square), with the largest misses on wide gaps. Their differences between two substrates under one metal beat predicting none, though for electrons only narrowly without the gaps of over 5 eV, but those between two metals on one substrate didn't: they were 0.44 eV off against 0.38, though 70% of those measured at 0.2 eV or more had the right sign. The works were compared with those of 62 pairs, mostly from liquid drops on ceramics or glass and then raised by 28% (the median by which the solid metals' calculated surface energies exceed their liquids' measured surface tensions), and were 0.76 J/m² too high on average, most of all on nitrides, SiC and diamond, and their differences were worse than predicting none (1.04 against 0.54 J/m²). The dipole is unchecked. Where two metals' barriers were calculated to differ by 0.65 eV or more, the measured difference was typically a third of that, so a ranking of metals is the calculation's, and may not hold in real contacts. The 25 electron barriers that were calculated at 0.6 eV or less, with 1.5 eV or more for holes, were 0.5 eV too low on average. About a fifth of the library was added after this comparison: most of its magnets, ordered alloys and semimetals, every crystal of over 24 atoms, and those with Pr, Nd or a noble gas. Eleven electron barriers with those metals, seven of them Cr's, were then 0.77 eV off, or 0.43 without Cr on BN, which was 2.2 eV too low. Three more were stopped unfinished.", "properties": {"electron barrier": {"bar": "missed, with an error in a change of substrate of 0.63 eV, against a bar of 0.40 and 1.31 for predicting no change", "least_change_taken_as_resolved": "0.65 eV"}, "hole barrier": {"bar": "missed, with an error in a change of substrate of 0.80 eV, against a bar of 0.40 and 1.71 for predicting no change", "least_change_taken_as_resolved": "0.8 eV"}}, "failed": {"a barrier's change between two metals on one substrate": "an error of 0.44 eV, against a bar of 0.40 and 0.38 for predicting no change", "work of separation": "an error in a change of 1.04 J/m², against a bar of 0.45 and 0.54 for predicting no change"}}, "known_limit": "Against measurements of liquid metals on crystals with a gap, this method's works of separation did worse than predicting no change. They are those of ideal, clean faces, and can be many times the measured ones, above all on diamond, SiC and nitrides.", "warnings": ["Nothing tests how far the two crystals would react in time, or whether this interface could be grown. Other faces, endings or oxygen contents can give very different values."], "substrate": {"formula": "LaOCl", "space_group": "P4/nmm", "lattice_lengths_A": [4.099, 4.099, 6.889], "face": "(001)", "cells_in_the_ending": 1, "outer_planes_before_relaxing": "Cl, La at 1.3 Å, O₂ at 2.5 Å", "on_the_relaxed_bare_face": "each element's outermost atom lies at a depth of 0.0 Å for Cl, 1.4 Å for La and 2.6 Å for O", "hse06_gap_eV": 5.6, "r2scan_rvv10_gap_without_spin_orbit_coupling_eV": 4.47, "spin_orbit_coupling_included": true, "bare_ionisation_energy_eV": 8.01, "bare_electron_affinity_eV": 2.41}, "film": {"formula": "Sc3InN", "space_group": "Pm-3m", "lattice_lengths_A": [4.453, 4.453, 4.453], "face": "(100)", "cells_in_the_ending": 1, "outer_planes_before_relaxing": "Sc₂N, ScIn at 2.2 Å", "on_the_relaxed_bare_face": "each element's outermost atom lies at a depth of 0.0 Å for Sc, 0.1 Å for N and 2.2 Å for In", "note": "The lattice lengths are the unstrained crystal's, and the bare levels the strained film's.", "bare_work_function_eV": 3.41}, "fit": "4 cells of Sc₃InN(100) on 5 of LaOCl(001), with [001] along [120], in 84.0 Å² and 150 atoms; the film is strained by +2.9% and +2.9% in the plane and −1.7% along its normal", "values": {"electron_barrier_eV": 0.62, "hole_barrier_eV": 4.98, "work_of_separation_J_per_m2": 0.46, "shortest_distance_across_A": 2.68, "interface_dipole_eV": 0.38}, "standard_errors": {"electron_barrier_eV": 0.09, "hole_barrier_eV": 0.09, "interface_dipole_eV": 0.02, "shortest_distance_across_A": 0.02}, "definitions": {"electron_barrier_eV": "The substrate's conduction edge less the Fermi level.", "hole_barrier_eV": "The Fermi level less the substrate's valence edge.", "work_of_separation_J_per_m2": "The energy to part the interface into two relaxed slabs, with the film still strained.", "shortest_distance_across_A": "The shortest distance between an atom of the substrate and one of the film.", "interface_dipole_eV": "How far joining raises the film's levels against the substrate's, from where a common vacuum level puts them.", "standard_errors": "Rough allowances for tied endings, a field in a slab, charge in r²SCAN's bands or a semimetal's gap on the k-mesh. They aren't statistical, and leave out the method's own error."}, "search": ["the learned potential PET-MAD, with D3's dispersion, relaxed 32 placings of 2 pairs of endings, and has a work of separation of 0.67 J/m² for this one", "LaOCl ends, before relaxing and in one cell of its face, in Cl, La at 1.3 Å, O₂ at 2.5 Å", "Sc₃InN ends, before relaxing and in one cell of its face, in Sc₂N, ScIn at 2.2 Å"], "other_endings": ["in the same DFT with Sc₃InN ending in ScIn, Sc₂N at 2.2 Å, which ranks 0.01 J/m² behind: electron barrier 0.81 eV, hole barrier 4.80 eV, dipole +0.33 eV and work of separation 0.45 J/m², with a bare work function of 3.55 eV for Sc₃InN and Sc–Cl nearest across (its joined cell's furthest atom, of Cl, moved 0.44 Å)", "another pair of endings ties with the first, in this ranking or in the potential's alone, so its values could have come first"], "bonding": "shortest distance across 2.68 Å (Sc–Cl, the film's atom first); contacts within 1.17 times their covalent radii and 0.7 Å of both atoms' shortest: Sc–Cl 7.1 per nm² at 2.68–3.12 Å", "structure": {"cell_A": [[4.099, 8.198, 0.0], [-8.198, 4.099, 0.0], [0.0, 0.0, 46.08]], "symbols": "Cl La O O La Cl Cl La O O La Cl Cl La O O La Cl Cl La O O La Cl Cl La O O La Cl Cl La O O La Cl Cl La O O La Cl Cl La O O La Cl Cl La O O La Cl Cl La O O La Cl Cl La O O La Cl Cl La O O La Cl Cl La O O La Cl Cl La O O La Cl Cl La O O La Cl Sc In Sc Sc N Sc In Sc Sc N Sc In Sc Sc N Sc In Sc Sc N Sc In Sc Sc N Sc In Sc Sc N Sc In Sc Sc N Sc In Sc Sc N Sc In Sc Sc N Sc In Sc Sc N Sc In Sc Sc N Sc In Sc Sc N", "substrate_atoms": 90, "positions_from_the_learned_potential_A": [[-2.05, 4.1, 6.84], [-4.1, 6.15, 8.26], [-4.09, 4.1, 9.47], [-2.05, 6.15, 9.47], [-2.05, 4.1, 10.68], [-4.1, 6.15, 12.03], [-2.05, 4.1, 13.84], [-4.1, 6.15, 15.17], [-4.1, 4.1, 16.38], [-2.05, 6.15, 16.38], [-2.05, 4.1, 17.59], [-4.1, 6.15, 18.92], [-2.05, 4.1, 20.72], [-4.09, 6.14, 21.97], [-4.1, 4.09, 23.23], [-2.06, 6.15, 23.22], [-2.05, 4.11, 24.43], [-4.19, 6.02, 25.78], [-2.05, 8.2, 6.84], [-4.1, 10.25, 8.26], [-4.09, 8.2, 9.47], [-2.05, 10.25, 9.47], [-2.05, 8.2, 10.68], [-4.1, 10.25, 12.03], [-2.05, 8.2, 13.84], [-4.1, 10.25, 15.17], [-4.1, 8.2, 16.38], [-2.05, 10.25, 16.38], [-2.05, 8.2, 17.59], [-4.1, 10.25, 18.92], [-2.05, 8.2, 20.72], [-4.1, 10.25, 21.99], [-4.1, 8.21, 23.26], [-2.05, 10.25, 23.27], [-2.04, 8.19, 24.38], [-3.91, 10.01, 26.3], [-6.15, 4.1, 6.84], [0.0, 2.05, 8.26], [-8.19, 4.1, 9.47], [-6.14, 6.15, 9.47], [-6.15, 4.1, 10.68], [0.0, 2.05, 12.03], [-6.15, 4.1, 13.84], [0.0, 2.05, 15.17], [0.0, 0.0, 16.38], [-6.15, 6.15, 16.38], [-6.15, 4.1, 17.59], [0.0, 2.05, 18.92], [-6.15, 4.1, 20.72], [0.0, 2.05, 21.98], [-4.09, 12.29, 23.29], [-6.14, 6.15, 23.22], [-6.12, 4.11, 24.39], [0.12, 2.18, 25.82], [2.05, 4.1, 6.84], [0.0, 6.15, 8.26], [0.01, 4.1, 9.47], [2.05, 6.15, 9.47], [-6.15, 8.2, 10.68], [0.0, 6.15, 12.03], [2.05, 4.1, 13.84], [0.0, 6.15, 15.17], [0.0, 4.1, 16.38], [2.05, 6.15, 16.38], [2.05, 4.1, 17.59], [0.0, 6.15, 18.92], [2.05, 4.1, 20.72], [0.0, 6.15, 21.98], [0.01, 4.11, 23.24], [2.07, 6.16, 23.29], [-6.16, 8.18, 24.4], [-0.16, 6.29, 25.79], [2.05, 8.2, 6.84], [-4.1, 2.05, 8.26], [0.01, 8.2, 9.47], [-2.05, 2.05, 9.47], [2.05, 8.2, 10.68], [-4.1, 2.05, 12.03], [2.05, 8.2, 13.84], [-4.1, 2.05, 15.17], [0.0, 8.2, 16.38], [-2.05, 2.05, 16.38], [2.05, 8.2, 17.59], [-4.1, 2.05, 18.92], [2.05, 8.2, 20.72], [-4.09, 2.06, 21.97], [0.01, 8.2, 23.21], [-2.03, 2.05, 23.24], [2.04, 8.22, 24.4], [0.11, 10.17, 25.8], [-3.11, 7.31, 39.24], [-6.19, 6.29, 39.13], [-5.16, 8.34, 37.11], [-4.14, 5.26, 37.11], [-3.11, 7.31, 37.11], [-3.11, 7.32, 34.94], [-6.19, 6.29, 34.9], [-5.16, 8.34, 32.76], [-4.14, 5.27, 32.76], [-3.11, 7.32, 32.76], [-3.08, 7.28, 30.59], [-6.18, 6.29, 30.57], [-5.15, 8.33, 28.49], [-4.13, 5.29, 28.3], [-3.02, 7.35, 28.44], [-5.16, 3.21, 39.24], [-4.14, 10.39, 39.13], [-7.21, 4.24, 37.11], [-2.09, 9.36, 37.11], [-5.16, 3.21, 37.11], [-5.16, 3.22, 34.94], [-4.14, 10.39, 34.9], [-7.21, 4.24, 32.76], [-2.09, 9.37, 32.76], [-5.16, 3.22, 32.76], [-5.12, 3.23, 30.59], [-4.12, 10.38, 30.56], [-7.22, 4.26, 28.52], [-2.08, 9.35, 28.44], [-5.24, 3.3, 28.43], [0.99, 5.26, 39.24], [-2.09, 4.24, 39.13], [-1.06, 6.29, 37.11], [-0.04, 3.21, 37.11], [0.98, 5.26, 37.11], [0.99, 5.27, 34.94], [-2.09, 4.24, 34.9], [-1.06, 6.29, 32.76], [-0.04, 3.22, 32.76], [0.99, 5.27, 32.76], [0.94, 5.22, 30.6], [-2.09, 4.24, 30.54], [-1.04, 6.26, 28.3], [-0.03, 3.19, 28.29], [1.06, 5.16, 28.45], [-1.06, 1.16, 39.24], [-0.04, 8.34, 39.13], [-3.11, 2.19, 37.11], [2.01, 7.31, 37.11], [-1.06, 1.16, 37.11], [-1.06, 1.17, 34.94], [-0.04, 8.34, 34.9], [-3.11, 2.19, 32.76], [2.01, 7.32, 32.76], [-1.06, 1.17, 32.76], [-1.08, 1.23, 30.6], [-0.06, 8.35, 30.58], [-3.13, 2.2, 28.3], [1.96, 7.32, 28.58], [-1.17, 1.08, 28.45]], "relaxed_positions_A": [[-2.05, 4.1, 6.84], [-4.1, 6.15, 8.26], [-4.09, 4.1, 9.47], [-2.05, 6.15, 9.47], [-2.05, 4.1, 10.68], [-4.1, 6.15, 12.03], [-2.05, 4.1, 13.84], [-4.1, 6.15, 15.17], [-4.1, 4.1, 16.38], [-2.05, 6.15, 16.38], [-2.05, 4.1, 17.59], [-4.1, 6.15, 18.92], [-2.05, 4.1, 20.72], [-4.09, 6.15, 22.04], [-4.11, 4.09, 23.21], [-2.05, 6.16, 23.22], [-2.05, 4.1, 24.5], [-4.07, 6.0, 25.74], [-2.05, 8.2, 6.84], [-4.1, 10.25, 8.26], [-4.09, 8.2, 9.47], [-2.05, 10.25, 9.47], [-2.05, 8.2, 10.68], [-4.1, 10.25, 12.03], [-2.05, 8.2, 13.84], [-4.1, 10.25, 15.17], [-4.1, 8.2, 16.38], [-2.05, 10.25, 16.38], [-2.05, 8.2, 17.59], [-4.1, 10.25, 18.92], [-2.05, 8.2, 20.72], [-4.1, 10.24, 22.09], [-4.1, 8.2, 23.32], [-2.06, 10.24, 23.31], [-2.03, 8.17, 24.48], [-3.98, 10.15, 26.28], [-6.15, 4.1, 6.84], [0.0, 2.05, 8.26], [-8.19, 4.1, 9.47], [-6.14, 6.15, 9.47], [-6.15, 4.1, 10.68], [0.0, 2.05, 12.03], [-6.15, 4.1, 13.84], [0.0, 2.05, 15.17], [0.0, 0.0, 16.38], [-6.15, 6.15, 16.38], [-6.15, 4.1, 17.59], [0.0, 2.05, 18.92], [-6.15, 4.1, 20.72], [-0.0, 2.04, 22.05], [-4.1, 12.28, 23.33], [-6.14, 6.14, 23.25], [-6.11, 4.11, 24.46], [-0.02, 2.15, 25.76], [2.05, 4.1, 6.84], [0.0, 6.15, 8.26], [0.01, 4.1, 9.47], [2.05, 6.15, 9.47], [-6.15, 8.2, 10.68], [0.0, 6.15, 12.03], [2.05, 4.1, 13.84], [0.0, 6.15, 15.17], [0.0, 4.1, 16.38], [2.05, 6.15, 16.38], [2.05, 4.1, 17.59], [0.0, 6.15, 18.92], [2.05, 4.1, 20.72], [0.01, 6.13, 22.06], [0.02, 4.09, 23.24], [2.07, 6.15, 23.34], [-6.17, 8.15, 24.49], [-0.15, 6.14, 25.74], [2.05, 8.2, 6.84], [-4.1, 2.05, 8.26], [0.01, 8.2, 9.47], [-2.05, 2.05, 9.47], [2.05, 8.2, 10.68], [-4.1, 2.05, 12.03], [2.05, 8.2, 13.84], [-4.1, 2.05, 15.17], [0.0, 8.2, 16.38], [-2.05, 2.05, 16.38], [2.05, 8.2, 17.59], [-4.1, 2.05, 18.92], [2.05, 8.2, 20.72], [-4.1, 2.05, 22.04], [0.0, 8.2, 23.25], [-2.05, 2.03, 23.23], [2.02, 8.23, 24.48], [0.12, 10.3, 25.75], [-3.12, 7.32, 39.31], [-6.2, 6.3, 39.21], [-5.16, 8.35, 37.19], [-4.14, 5.27, 37.19], [-3.12, 7.32, 37.19], [-3.12, 7.32, 35.02], [-6.19, 6.3, 34.98], [-5.17, 8.35, 32.84], [-4.14, 5.27, 32.84], [-3.12, 7.32, 32.84], [-3.08, 7.28, 30.65], [-6.19, 6.3, 30.64], [-5.18, 8.35, 28.53], [-4.14, 5.32, 28.32], [-3.11, 7.37, 28.51], [-5.17, 3.22, 39.31], [-4.15, 10.4, 39.21], [-7.21, 4.25, 37.19], [-2.09, 9.37, 37.19], [-5.17, 3.22, 37.19], [-5.17, 3.22, 35.02], [-4.14, 10.4, 34.98], [-7.22, 4.25, 32.84], [-2.09, 9.37, 32.84], [-5.17, 3.22, 32.84], [-5.12, 3.24, 30.65], [-4.13, 10.39, 30.64], [-7.21, 4.27, 28.56], [-2.09, 9.36, 28.5], [-5.23, 3.25, 28.49], [0.98, 5.27, 39.31], [-2.1, 4.25, 39.21], [-1.07, 6.3, 37.19], [-0.05, 3.22, 37.19], [0.98, 5.27, 37.19], [0.98, 5.27, 35.02], [-2.09, 4.25, 34.98], [-1.07, 6.3, 32.84], [-0.05, 3.22, 32.84], [0.98, 5.27, 32.84], [0.92, 5.23, 30.66], [-2.09, 4.25, 30.58], [-1.01, 6.29, 28.32], [-0.02, 3.17, 28.31], [1.06, 5.29, 28.53], [-1.07, 1.17, 39.31], [-0.05, 8.35, 39.21], [-3.12, 2.2, 37.19], [2.0, 7.32, 37.19], [-1.07, 1.17, 37.19], [-1.07, 1.17, 35.02], [-0.04, 8.35, 34.98], [-3.12, 2.2, 32.84], [2.0, 7.32, 32.84], [-1.07, 1.17, 32.84], [-1.1, 1.24, 30.66], [-0.05, 8.35, 30.64], [-3.15, 2.19, 28.31], [1.98, 7.34, 28.6], [-1.07, 1.11, 28.52]], "largest_force_eV_per_A": 0.044}, "run_times": ["structure search with the learned potential PET-MAD and D3 (150 atoms): 216 s on 16 vCPUs (AMD EPYC).", "r²SCAN+rVV10 potentials and edges of a bulk crystal in our DFT code (6 atoms): 6 s on 16 vCPUs (AMD EPYC).", "HSE06 band edges of a bulk crystal in our DFT code (6 atoms): 8 s on 16 vCPUs (AMD EPYC).", "r²SCAN+rVV10 relaxation of a slab in our DFT code, 5 runs (60 to 150 atoms): 47 to 748 s each on 16 vCPUs (Intel Xeon).", "r²SCAN+rVV10 single point of a slab in our DFT code, 5 runs (60 to 150 atoms): 82 to 1,187 s each on 16 vCPUs (Intel Xeon)."]}